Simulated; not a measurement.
{"series": "Reactions of WO2Cl2 in the gas: [3+2] addition at W–O", "what_changes": "the other molecule", "about": "These values are gathered from the members' own records, and the series may have further members that aren't given here. A pair of members is compared in the methods that have both. The methods disagree on it if two put it in opposite orders, each by more than any stated margin, and it's otherwise too close to tell if one is within that margin. Signs are counted likewise. A percentage is null where the mean size is within the margin. Agreement between methods doesn't show that they're right.", "quantities": [{"quantity": "the reaction's enthalpy at 298 K, in kJ/mol", "methods_and_checks": ["Single points in def2-TZVPD in PySCF, on ωB97X-D3(BJ) structures (or in a few cases ωB97X-V's) that the learned potential OrbMol-v2 proposed, with harmonic thermal terms. Each is one reaction of free molecules in the gas, which was listed by rule, and the pair may react faster in another way. Against measurements on small molecules, ωB97M-V missed three of our five marks. Its reaction enthalpies are off by 7 kJ/mol on average (8%) in 27 cases with no transition metal, which passed, and by 20 (24%) in 14 with one, which missed. Its 16 rates of abstraction are off threefold on average, which passed. Its 12 other rates are off twentyfold, and their changes between like cases by 106%, which missed. The worst are its only two of transition metals: Ti(NMe2)4 with NH3 is ten million times too slow, for no known reason, and Fe(CO)4 with H2, which changes spin, 20,000 times too fast. Its 20 activation energies are off by 7 kJ/mol (42%), which missed. In that order CCSD(T), which lacks that Ti case, is off by 6%, 16%, elevenfold, eightfold and 21%. Four more cases have no calculated rate. Nearly all the rates are of silanes and germanes, and none is of Mo, W, Ru, Rh or Ir, nor of an exchange between centres, a silylation, an addition to an oxo or a transfer of O."], "members": [{"member": "WO2Cl2 + CH3OH → W(OHCH2O)(OH)Cl2 (W(OHCH2O)(OH)Cl2 as a triplet)", "note": "Its own record has doubts.", "ωB97M-V": 82.2, "PW6B95-D3(BJ)": 107.3, "PBE0-D3(BJ)": 97.5, "r²SCAN-D4": 131.3}, {"member": "WO2Cl2 + CH4 → W(CH3O)(OH)Cl2 (W(CH3O)(OH)Cl2 as a triplet)", "note": "Its own record has doubts.", "ωB97M-V": 182.5, "PW6B95-D3(BJ)": 201.9, "PBE0-D3(BJ)": 190.9, "r²SCAN-D4": 230.4}, {"member": "WO2Cl2 + GeH4 → W(GeH3O)(OH)Cl2 (W(GeH3O)(OH)Cl2 as a triplet)", "note": "Its own record has doubts.", "ωB97M-V": 54.0, "PW6B95-D3(BJ)": 74.2, "PBE0-D3(BJ)": 68.1, "r²SCAN-D4": 102.7}, {"member": "WO2Cl2 + H2 → W(OH)2Cl2 (W(OH)2Cl2 as a triplet)", "note": "Its own record has doubts.", "ωB97M-V": 84.4, "PW6B95-D3(BJ)": 107.5, "PBE0-D3(BJ)": 93.6, "r²SCAN-D4": 136.0}, {"member": "WO2Cl2 + HCHO → W(HCOO)(OH)Cl2 (W(HCOO)(OH)Cl2 as a triplet)", "note": "Its own record has doubts.", "ωB97M-V": 18.3, "PW6B95-D3(BJ)": 37.3, "PBE0-D3(BJ)": 26.7, "r²SCAN-D4": 55.2}, {"member": "WO2Cl2 + NH3 → W(NH2O)(OH)Cl2 (W(NH2O)(OH)Cl2 as a triplet)", "note": "Its own record has doubts.", "ωB97M-V": 253.4, "PW6B95-D3(BJ)": 273.4, "PBE0-D3(BJ)": 260.4, "r²SCAN-D4": 296.9}, {"member": "WO2Cl2 + Si2H6 → W(SiH3O)2Cl2 (W(SiH3O)2Cl2 as a triplet)", "note": "Its own record has doubts.", "ωB97M-V": -99.7, "PW6B95-D3(BJ)": -73.8, "PBE0-D3(BJ)": -64.2, "r²SCAN-D4": -39.3}, {"member": "WO2Cl2 + SiH4 → W(SiH3O)(OH)Cl2 (W(SiH3O)(OH)Cl2 as a triplet)", "note": "Its own record has doubts.", "ωB97M-V": -1.0, "PW6B95-D3(BJ)": 19.8, "PBE0-D3(BJ)": 14.2, "r²SCAN-D4": 47.9}], "agreement": {"margin": 4.0, "all methods": {"on_each_member's_sign": {"agree": 7, "disagree": 0, "too_close_to_tell": 1}, "on_each_pair's_order": {"agree": 27, "disagree": 0, "too_close_to_tell": 1}}, "PW6B95-D3(BJ) against ωB97M-V": {"on_each_member's_sign": {"agree": 7, "disagree": 0, "too_close_to_tell": 1}, "on_each_pair's_order": {"agree": 27, "disagree": 0, "too_close_to_tell": 1}, "mean_difference": 21.7, "mean_absolute_difference_as_percent_of_the_mean_size": 22.4, "mean_absolute_difference_in_changes_between_members_as_percent_of_their_mean_size": 2.4}, "PBE0-D3(BJ) against ωB97M-V": {"on_each_member's_sign": {"agree": 7, "disagree": 0, "too_close_to_tell": 1}, "on_each_pair's_order": {"agree": 27, "disagree": 0, "too_close_to_tell": 1}, "mean_difference": 14.1, "mean_absolute_difference_as_percent_of_the_mean_size": 14.6, "mean_absolute_difference_in_changes_between_members_as_percent_of_their_mean_size": 7.2}, "r²SCAN-D4 against ωB97M-V": {"on_each_member's_sign": {"agree": 7, "disagree": 0, "too_close_to_tell": 1}, "on_each_pair's_order": {"agree": 27, "disagree": 0, "too_close_to_tell": 1}, "mean_difference": 48.4, "mean_absolute_difference_as_percent_of_the_mean_size": 49.9, "mean_absolute_difference_in_changes_between_members_as_percent_of_their_mean_size": 5.8}}}]}